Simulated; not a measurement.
{"reaction": "TaBr5 + SiH2I2 → TaBr4I + SiH2BrI", "what": "Exchange of ligands in the gas: Br on Ta changes places with I on the Si of SiH2I2.", "about": "One reaction of two uncharged molecules in the gas. The first is a precursor for atomic layer or chemical vapour deposition, a fragment of one or the product of its earlier exchanges, and the other a co-reactant, etchant, by-product or radical that it may meet. Such reactions run where doses overlap, and are only analogues of those on a surface. The reaction was listed by rule, so the same pair may react faster in another way, and its molecules may never have been made. Each is taken as a monomer, though some, such as BH3 and many of Al's, dimerise. Formulas show which atoms are joined, and no multiple bonds.", "method": {"program": "PySCF 2.15.1, in Gaussian basis sets with density fitting. Elements beyond Kr have scalar-relativistic core potentials, and lighter ones no relativity.", "search": "The learned potential OrbMol-v2 searched each molecule's shapes, conformers and spins. It sought the path from random guesses with the bonds half made, and by drawing the free molecules together, and followed each saddle down on both sides. Isomers of one complex are taken to interconvert freely.", "structures": "The lowest few forms of each molecule and the lowest path's saddles were relaxed in ωB97X-D3(BJ), in def2-TZVP with def2-SVP on C and H. So were that path's intermediates, and the reactants' complex and the deepest one where the potential binds them by over 34 kJ/mol, in one whole spin. That functional also gave the harmonic vibrations (by finite differences), the dipoles, the Mayer bond orders and the Hirshfeld charges, whose free atoms are spherical, spin-restricted Hartree–Fock ones.", "energies": "Single points on those structures in def2-TZVPD, with no counterpoise correction. ωB97M-V is the main method, and each molecule has the spin that is lowest in it. Open shells are unrestricted, and so is a singlet saddle, pair's complex or molecule with a partly filled d shell, where ωB97X-D3(BJ) finds that lower. Those states were tested for stability only in that functional, from which the others start. The d⁰ molecules of Cr, Ru and Os were tested too, unless a doubt says otherwise, but are taken as open shells only where all four functionals prefer that by 8 kJ/mol or more, since exact exchange favours it. Other singlet molecules are restricted and untested. r²SCAN has no exact exchange, and usually puts barriers too low. Spin–orbit coupling is left out, but for the levels of free O, OH and halogen atoms, which are from separate first-order PBE0 runs in our DFT code.", "CCSD(T)": "On restricted Hartree–Fock orbitals with a frozen core, in def2-TZVPP, plus MP2's change on going to def2-QZVPP. It isn't extrapolated to a complete basis. Transition metals' outer s and p shells, and the d shells of Ga to Br and In to I, are correlated in these valence bases with no counterpoise correction, which overbinds their saddles and complexes (by up to 26 kJ/mol, or 39%, in a few tests in MP2).", "thermal_terms": "Ideal gases at 1 bar, of rigid rotors with unscaled harmonic vibrations, each in one conformer. The entropy of modes under about 100 cm⁻¹ is damped by Grimme's formula. All the methods share these terms.", "rates": "Transition-state theory from the free reactants over each saddle, with Eckart's tunnelling. That is in series with their meeting, as hard spheres 5 Å across, and with the products' parting, by detailed balance with such a meeting (or for a single product, with its falling apart at kT/h). They're forward rates, in the limit of high pressure, with any complex in a steady state. An error of 10 kJ/mol changes one eightfold at 300 °C. The shared entropies' error can be tenfold too, and isn't in the spread."}, "known_errors": ["Against measurements on small molecules, ωB97M-V missed three of our five marks. Its reaction enthalpies are off by 7 kJ/mol on average (8%) in 27 cases with no transition metal, which passed, and by 20 (24%) in 14 with one, which missed. Its 16 rates of abstraction are off threefold on average, which passed. Its 12 other rates are off twentyfold, and their changes between like cases by 106%, which missed. The worst are its only two of transition metals: Ti(NMe2)4 with NH3 is ten million times too slow, for no known reason, and Fe(CO)4 with H2, which changes spin, 20,000 times too fast. Its 20 activation energies are off by 7 kJ/mol (42%), which missed. In that order CCSD(T), which lacks that Ti case, is off by 6%, 16%, elevenfold, eightfold and 21%. Four more cases have no calculated rate. Nearly all the rates are of silanes and germanes, and none is of Mo, W, Ru, Rh or Ir, nor of an exchange between centres, a silylation, an addition to an oxo or a transfer of O.", "In 47 random cases with a rate, most of them small, a separate search from other random starts gave one over ten times higher in 1 (2%), by 300,000 times, and over ten times lower in 2.", "DFT refines only the potential's lowest saddle for a stage, unless that fails. "], "molecules": {"TaBr5": {"spin": "singlet", "reacting_bonds": ["Ta–Br 2.46 Å, order 1.15"], "charges_e": ["Ta +0.48"], "dipole_D": 0.01, "symmetry_number": 6}, "SiH2I2": {"spin": "singlet", "reacting_bonds": ["Si–I 2.41 Å, order 1.18"], "charges_e": ["Si +0.24"], "dipole_D": 0.84, "symmetry_number": 2}, "TaBr4I": {"spin": "singlet", "reacting_bonds": ["Ta–I 2.61 Å, order 1.29"], "charges_e": ["Ta +0.45"], "dipole_D": 0.4, "symmetry_number": 2}, "SiH2BrI": {"spin": "singlet", "reacting_bonds": ["Si–Br 2.20 Å, order 1.17"], "charges_e": ["Si +0.27"], "dipole_D": 1.02, "symmetry_number": 1}}, "reaction_enthalpy_at_298_K_kJ_mol": {"ωB97M-V": 2.1, "PW6B95-D3(BJ)": 0.2, "PBE0-D3(BJ)": 1.8, "r²SCAN-D4": 3.1, "CCSD(T)": -1.2, "range": "4.3 kJ/mol, of values near zero", "signs": "too near zero to tell"}, "of_which_zero_point_kJ_mol": 0.4, "reaction_entropy_at_298_K_J_mol_K": 13.9, "ωB97M-V_reaction_free_energy_at_1_bar_kJ_mol": {"100 °C": -3.0, "200 °C": -4.3, "300 °C": -5.6, "400 °C": -6.8}, "paths": [{"whole_spin": "singlet", "tries": 192, "path": "The lowest found. A lower one may exist.", "stages": [{"saddle_between": "the reactants' complex and the products' complex, by descents in DFT", "imaginary_mode_cm-1": "98i", "enthalpy_over_the_free_reactants_at_298_K_kJ_mol": {"ωB97M-V": 63.8, "PW6B95-D3(BJ)": 47.4, "PBE0-D3(BJ)": 52.6, "r²SCAN-D4": 69.9, "range": "22.5 kJ/mol, 39% of their mean size", "signs": "agree"}, "of_which_zero_point_kJ_mol": 2.5, "entropy_at_298_K_J_mol_K": -186.9, "parting": ["Ta–Br 2.69 Å, order 0.58", "Si–I 2.72 Å, order 0.64"], "forming": ["Ta–I 2.81 Å, order 0.76", "Si–Br 2.46 Å, order 0.72"], "charge_on_the_first_reactants_atoms_e": -0.01, "structure_Å": "Ta 0.00 0.00 0.00; Br -2.67 0.35 0.00; Br 0.11 2.26 0.96; Br 2.30 -0.50 0.51; Br -0.02 0.82 -2.27; Br -0.51 -2.30 -0.69; I -0.85 -0.82 2.55; Si -3.41 -1.22 1.73; H -3.06 -2.50 1.11; H -4.75 -0.76 1.31; I -3.99 -1.48 4.11"}], "lowest_complexes_found": [{"what": "the reactants' complex", "enthalpy_over_the_free_reactants_at_298_K_kJ_mol": {"ωB97M-V": -19.6, "PW6B95-D3(BJ)": -29.1, "PBE0-D3(BJ)": -22.4, "r²SCAN-D4": -7.3, "range": "21.8 kJ/mol, 111% of their mean size", "signs": "agree"}, "entropy_at_298_K_J_mol_K": -167.7, "parting": ["Ta–Br 2.49 Å, order 1.05", "Si–I 2.45 Å, order 1.02"], "forming": ["Ta–I 3.00 Å, order 0.47", "Si–Br 3.36 Å, order 0.06"], "charge_on_the_first_reactants_atoms_e": -0.18}]}], "rates": {"°C": [100, 200, 300, 400], "log10_rate_constant_cm3_per_molecule_and_s": {"ωB97M-V": [-25.2, -23.3, -22.0, -21.0], "PW6B95-D3(BJ)": [-22.9, -21.5, -20.5, -19.8], "PBE0-D3(BJ)": [-23.7, -22.0, -20.9, -20.2], "r²SCAN-D4": [-26.1, -23.9, -22.5, -21.5], "range": [3.2, 2.4, 2.0, 1.7]}, "ωB97M-V_log10_chance_per_collision": [-15.4, -13.5, -12.3, -11.4], "ωB97M-V_limited_at_300_°C_by": "a saddle", "ωB97M-V_tunnelling_factor_at_the_highest_saddle": [1.0, 1.0, 1.0, 1.0]}, "run_times": ["search over shapes, conformers and spins, with the learned potential OrbMol-v2, 4 runs (5 to 6 atoms): 13 to 25 s each on 4 vCPUs (AMD EPYC).", "ωB97X-D3(BJ) relaxations and vibrations, and single points in four functionals, in PySCF, 2 runs (6 atoms): 791 to 1,615 s each on 8 vCPUs (AMD EPYC).", "ωB97X-D3(BJ) relaxations and vibrations, and single points in four functionals, in PySCF, 2 runs (5 atoms): 118 to 175 s each on 4 vCPUs (AMD EPYC).", "search for a reaction's path, with the learned potential OrbMol-v2, 2 runs (11 atoms): 218 to 396 s each on 16 vCPUs (AMD EPYC).", "ωB97X-D3(BJ) saddle search and vibrations, and single points in four functionals, in PySCF (11 atoms): 15,253 s on 32 vCPUs (AMD EPYC).", "ωB97X-D3(BJ) relaxation of a complex, its vibrations, and single points in four functionals, in PySCF (11 atoms): 3,165 s on 32 vCPUs (AMD EPYC).", "CCSD(T) in a triple-zeta basis, and MP2 in that and a quadruple-zeta one, in PySCF, 2 runs (6 atoms): 1,489 to 2,667 s each on 32 vCPUs (AMD EPYC).", "CCSD(T) in a triple-zeta basis, and MP2 in that and a quadruple-zeta one, in PySCF, 2 runs (5 atoms): 105 to 122 s each on 8 vCPUs (AMD EPYC)."]}